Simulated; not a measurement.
{"title": "Cl dissolved in ordered TiTaN₂, between its sites and at its vacancies", "series": ["Cl in conducting nitrides, at vacancies", "Cl in conducting nitrides, between the sites", "Light impurities in ordered TiTaN₂, at N vacancies", "Light impurities in ordered TiTaN₂, at Ta vacancies", "Light impurities in ordered TiTaN₂, at Ti vacancies", "Light impurities in ordered TiTaN₂, between the sites"], "method": "Plane-wave PAW DFT in VASP 6.6.1, in a neutral periodic cell of the ideal crystal, of fixed size, with no spin–orbit coupling. The supercells have no spin, though PBEsol tested the guest's main structures for a moment. The learned potentials PET-OMat-S 1.0 and PET-MAD-S 1.6 proposed structures and shaped the optimiser's steps, and give none of the values. r²SCAN relaxed them with quicker settings: a coarse 2×2×2 k-mesh, a smearing of 0.2 eV, a cutoff of 400 eV, and softer PAW datasets, some with fewer semicore shells. Those also gave the guest's force constants, by central differences with the host held still. Its final energies are single points at 500 eV, with the recommended or harder datasets, on a 5×5×5 mesh in the coarse mesh's density (Harris's energy), extrapolated from a smearing of 0.1 eV to none. For those each structure was given any symmetry that it had within 0.1 Å, and stretched to those datasets' lattice, which was relaxed at 800 eV. r²SCAN+rVV10, PBEsol and RPBE gave single points at those structures on the coarse mesh, stretched to each one's own lattice (for r²SCAN+rVV10 only to first order, by the pressure), and take r²SCAN's correction for the mesh and its force constants. Each relaxed its own gases and elements.", "search": "Each potential relaxed the guest from starts all over the crystal and within 2.8 Å of each vacancy, and shook the lowest forms. Forms with a neighbour of another element in the vacancy, and the guest at that neighbour's site, were also sought. r²SCAN screened the unlike low ones by single points, and relaxed the likeliest. A lower form can be missed, and the guest meets no other defect or guest. Twenty random cases were searched again, harder and from another seed but with the same potentials. They gave no lower interstitial, and one trap that was 0.04 eV lower. ", "definitions": "A solution energy is that of putting one guest atom in the crystal, in the lowest form found, and is positive where that costs energy. It's static unless it has the zero-point energies, of the guest and the gas alone. At a vacancy the guest may take the empty site or lie beside it, and the removed atom joins its own pure element (N₂ gas; body-centred cubic Ta; hexagonal close-packed Ti), so those energies are lower in a crystal that is poor in that element, and the sites are not for one equilibrium. A binding energy is that gained when an interstitial guest meets a vacancy that is already there. A solubility is the guests per host atom in equilibrium with 1 bar of each named gas, for an ideal gas and guests that don't meet. Above about −2 it only says how far the guest's activity must fall for the solution to be dilute, and any compound that the guest forms with the host would cap it. Values at a temperature count the guest's own harmonic vibrations and its equivalent places, but not the host's vibrations, expansion, melting or changes of phase, which can be worth a decade or two. A relaxation volume is the defect's swelling of the crystal at a fixed shape: the rise in the cell's pressure times its volume, over the bulk modulus for an even scaling of the perfect crystal. A free crystal's can differ much where the crystal is anisotropic or its atoms shift under pressure, and a small one even in sign. The strain energy is roughly what the even swelling would release, and hasn't been taken off.", "known_errors": "We found no sound measurement for this sort of guest and host, so these values are unchecked. In tests, a still finer mesh moved solution and binding energies by up to 0.07 eV (6%) in eight cases, harder datasets at 600 eV by up to 0.04 eV (1%) in six, and a self-consistent density moved five solution energies by up to 0.03 eV (1%). Seventeen metals' vacancies were within 3% of a second program's. The fine mesh's own correction can be 0.6 eV (20 to 60%), so the other methods, which borrow it, aren't wholly independent. The cell's size wasn't tested. Relaxation volumes come from the coarse mesh, and were up to 12% off for five interstitials, and probably about 20% for copper's vacancy, though one doubtful test gave 50%.", "doubts": ["Some of these results are doubtful; see the notes after them."], "host": {"name": "ordered TiTaN₂", "structure": "rock salt with its two metals in the γ-LiFeO₂ order, as a model of the random alloy", "space_group": "I4_1/amd (141)", "r²SCAN lattice constants, Å": [4.325, 4.325, 8.662], "r²SCAN bulk modulus, under a uniform stretch with no relaxation, GPa": 323, "supercell": "128 sites, about 12 Å or more from their images", "formation energy, eV per atom": {"r²SCAN": -1.48, "r²SCAN+rVV10": -1.56, "PBEsol": -1.53, "RPBE": -1.12}, "r²SCAN mean Bader charges, e": {"Ti": 1.72, "Ta": 2.0, "N": -1.86}}, "forms": {"as an interstitial": {"solution energy, eV": {"from Cl₂ gas": {"static": {"r²SCAN": 7.0, "r²SCAN+rVV10": 6.97, "PBEsol": 7.68, "RPBE": 7.47}, "with zero-point energies": {"r²SCAN": 7.04, "r²SCAN+rVV10": 7.01, "PBEsol": 7.72, "RPBE": 7.51}}, "from HCl, leaving H₂": {"static": {"r²SCAN": 7.97, "r²SCAN+rVV10": 7.94, "PBEsol": 8.61, "RPBE": 8.38}, "with zero-point energies": {"r²SCAN": 7.98, "r²SCAN+rVV10": 7.95, "PBEsol": 8.62, "RPBE": 8.39}}}, "agreement": "r²SCAN, r²SCAN+rVV10, PBEsol and RPBE put the static solution energy from Cl₂ gas from 6.97 to 7.68 eV, a spread of 10% of r²SCAN's value.", "log₁₀ of the solubility in this form": {"under Cl₂": {"100 °C": {"r²SCAN": -99.4, "r²SCAN+rVV10": -99.0, "PBEsol": -108.4, "RPBE": -105.8}, "400 °C": {"r²SCAN": -56.9, "r²SCAN+rVV10": -56.7, "PBEsol": -61.9, "RPBE": -60.5}, "800 °C": {"r²SCAN": -37.2, "r²SCAN+rVV10": -37.0, "PBEsol": -40.3, "RPBE": -39.4}}, "under HCl and H₂": {"100 °C": {"r²SCAN": -112.7, "r²SCAN+rVV10": -112.2, "PBEsol": -121.2, "RPBE": -118.2}, "400 °C": {"r²SCAN": -64.5, "r²SCAN+rVV10": -64.2, "PBEsol": -69.2, "RPBE": -67.6}, "800 °C": {"r²SCAN": -42.0, "r²SCAN+rVV10": -41.9, "PBEsol": -45.0, "RPBE": -44.0}}}, "r²SCAN's lowest form": {"form": "The guest is on a site of N, 0.08 Å from its centre. Site with no atom of its own within 0.7 Å: N (3.0 Å from the guest). An atom of N (2.8 Å from the guest) lies off the sites, or shares one. An atom of N (3.2 Å from the guest) lies off the sites, or shares one.", "guest's nearest atoms' distances, Å": {"Ti": [2.45, 2.47, 2.49], "Ta": [2.5, 2.53, 2.55], "N": [2.85, 2.91, 2.93, 2.99, 3.02, 3.03, 3.04, 3.05, 3.05, 3.11, 3.11, 3.15]}, "guest's Bader charge, e": -0.82, "guest's Bader volume, Å³": 15.7, "quanta of the guest's vibrations, meV": [35, 37, 41], "relaxation volume, Å³": 24.2, "strain energy of the fixed cell, eV": 0.45, "atoms around the guest (x y z from it, Å)": "Ti -0.34 -0.05 2.43; Ti -0.03 2.47 -0.10; Ti -0.05 -2.49 -0.08; Ta 2.49 -0.06 -0.24; Ta -2.52 -0.01 -0.15; Ta -0.06 -0.01 -2.55; N 1.56 0.41 2.35; N 0.03 -2.10 2.01; N 2.09 2.06 -0.04; N -0.17 2.17 2.05; N 2.11 -2.16 -0.17; N -2.18 2.11 -0.09; N -0.05 2.11 -2.19; N -0.06 -2.13 -2.18; N -2.18 -2.13 -0.08; N -2.34 0.00 2.04; N 2.05 0.00 -2.34; N -2.18 -0.01 -2.27; N 2.58 -0.39 1.93"}, "other low forms": [{"static energy over that form, eV": {"r²SCAN": 0.05, "r²SCAN+rVV10": 0.02, "PBEsol": 0.01, "RPBE": 0.1}, "in r²SCAN": {"form": "The guest is on a site of N, 0.01 Å from its centre. Site with no atom of its own within 0.7 Å: N (3.1 Å from the guest). An atom of N (2.8 Å from the guest) lies off the sites, or shares one. An atom of N (3.5 Å from the guest) lies off the sites, or shares one.", "guest's nearest atoms' distances, Å": {"Ti": [2.45, 2.45, 2.49], "Ta": [2.48, 2.5, 2.52], "N": [2.77, 2.93, 2.94, 2.98, 2.99, 3.02, 3.02, 3.05, 3.06, 3.08, 3.09, 3.11]}, "guest's Bader charge, e": -0.82, "guest's Bader volume, Å³": 15.4, "quanta of the guest's vibrations, meV": [36, 38, 42], "relaxation volume, Å³": 22.7, "strain energy of the fixed cell, eV": 0.4, "atoms around the guest (x y z from it, Å)": "Ti 0.05 0.07 2.45; Ti -2.45 0.03 -0.07; Ta -0.08 -2.48 -0.03; Ti 2.48 -0.26 -0.05; Ta 0.03 2.49 -0.14; Ta 0.03 -0.03 -2.52; N 2.16 1.65 -0.51; N -2.09 -0.03 2.06; N 2.14 0.08 2.02; N -2.06 2.16 -0.03; N 0.04 -2.10 2.13; N -2.11 0.02 -2.15; N -2.16 -2.11 -0.04; N -0.01 2.19 2.11; N 0.01 -2.14 -2.18; N 2.09 -2.26 -0.05; N 0.00 2.10 -2.27; N 2.17 -0.08 -2.22; N 2.16 2.67 0.42"}}, {"static energy over that form, eV": {"r²SCAN": 0.08, "r²SCAN+rVV10": 0.1, "PBEsol": 0.14, "RPBE": 0.07}, "in r²SCAN": {"form": "The guest is on a site of N, 0.12 Å from its centre. Site with no atom of its own within 0.7 Å: N (2.9 Å from the guest). An atom of N (3.0 Å from the guest) lies off the sites, or shares one. An atom of N (3.0 Å from the guest) lies off the sites, or shares one.", "guest's nearest atoms' distances, Å": {"Ti": [2.44, 2.47, 2.55], "Ta": [2.48, 2.48, 2.57], "N": [2.93, 2.94, 2.95, 3.01, 3.02, 3.03, 3.03, 3.08, 3.08, 3.08, 3.1, 3.1, 3.12]}, "guest's Bader charge, e": -0.82, "guest's Bader volume, Å³": 15.7, "quanta of the guest's vibrations, meV": [32, 38, 44], "relaxation volume, Å³": 25.0, "strain energy of the fixed cell, eV": 0.49, "atoms around the guest (x y z from it, Å)": "Ti 0.33 0.04 2.42; Ti -2.45 -0.10 -0.29; Ta 0.03 2.47 -0.15; Ta 0.13 -2.47 -0.08; Ti 2.54 0.06 -0.17; Ta 0.08 -0.03 -2.57; N 0.02 -2.08 2.07; N -2.09 2.06 -0.07; N -1.63 0.38 2.43; N -2.04 -2.21 -0.22; N -2.48 -0.38 1.68; N 0.19 2.20 2.07; N 2.34 0.00 1.93; N 2.18 2.16 -0.10; N 2.24 -2.11 -0.11; N -2.04 0.01 -2.31; N 0.09 2.11 -2.27; N 0.08 -2.14 -2.24; N 2.20 -0.02 -2.22"}}]}, "at the N vacancy": {"lone vacancy's formation energy, eV": {"r²SCAN": 1.75, "r²SCAN+rVV10": 1.96, "PBEsol": 2.63, "RPBE": 1.52}, "solution energy, with the making of the vacancy, eV": {"from Cl₂ gas": {"static": {"r²SCAN": 3.94, "r²SCAN+rVV10": 3.96, "PBEsol": 4.38, "RPBE": 3.98}, "with zero-point energies": {"r²SCAN": 3.98, "r²SCAN+rVV10": 4.01, "PBEsol": 4.42, "RPBE": 4.02}}, "from HCl, leaving H₂": {"static": {"r²SCAN": 4.91, "r²SCAN+rVV10": 4.93, "PBEsol": 5.31, "RPBE": 4.89}, "with zero-point energies": {"r²SCAN": 4.92, "r²SCAN+rVV10": 4.94, "PBEsol": 5.32, "RPBE": 4.9}}}, "binding energy, eV": {"static": {"r²SCAN": 4.82, "r²SCAN+rVV10": 4.97, "PBEsol": 5.93, "RPBE": 5.01}, "with zero-point energies": {"r²SCAN": 4.82, "r²SCAN+rVV10": 4.96, "PBEsol": 5.93, "RPBE": 5.01}}, "agreement": "r²SCAN, r²SCAN+rVV10, PBEsol and RPBE put the static binding energy from 4.82 to 5.93 eV, a spread of 23% of r²SCAN's value.", "log₁₀ of the vacancies per host atom that would trap half of the guests": {"100 °C": {"r²SCAN": -64.6, "r²SCAN+rVV10": -66.6, "PBEsol": -79.6, "RPBE": -67.3}, "400 °C": {"r²SCAN": -35.5, "r²SCAN+rVV10": -36.6, "PBEsol": -43.8, "RPBE": -37.0}, "800 °C": {"r²SCAN": -22.0, "r²SCAN+rVV10": -22.7, "PBEsol": -27.2, "RPBE": -23.0}}, "in r²SCAN": {"form": "The guest is on a site of N, 0.01 Å from its centre.", "guest's nearest atoms' distances, Å": {"Ti": [2.45, 2.48, 2.48], "Ta": [2.48, 2.48, 2.51], "N": [2.94, 2.94, 3.0, 3.0, 3.0, 3.0, 3.01, 3.01, 3.01, 3.01, 3.07, 3.07]}, "guest's Bader charge, e": -0.81, "guest's Bader volume, Å³": 15.4, "quanta of the guest's vibrations, meV": [34, 39, 43], "relaxation volume, Å³": 12.9, "strain energy of the fixed cell, eV": 0.13, "atoms around the guest (x y z from it, Å)": "Ti 0.00 0.00 2.45; Ta -2.48 0.00 -0.07; Ta 2.48 0.00 -0.07; Ti 0.00 2.48 -0.06; Ti 0.00 -2.48 -0.06; Ta 0.00 0.00 -2.51; N 0.00 -2.10 2.05; N 0.00 2.10 2.05; N -2.13 -2.11 -0.03; N 2.13 2.11 -0.03; N 2.13 -2.11 -0.03; N -2.13 2.11 -0.03; N 2.14 0.00 2.12; N -2.14 0.00 2.12; N 0.00 2.12 -2.14; N 0.00 -2.12 -2.14; N -2.14 0.00 -2.20; N 2.14 0.00 -2.20"}}, "at the Ta vacancy": {"lone vacancy's formation energy, eV": {"r²SCAN": -0.79, "r²SCAN+rVV10": -0.57, "PBEsol": 0.64, "RPBE": -0.42}, "solution energy, with the making of the vacancy, eV": {"from Cl₂ gas": {"static": {"r²SCAN": 4.09, "r²SCAN+rVV10": 4.04, "PBEsol": 5.25, "RPBE": 4.81}, "with zero-point energies": {"r²SCAN": 4.13, "r²SCAN+rVV10": 4.08, "PBEsol": 5.29, "RPBE": 4.86}}, "from HCl, leaving H₂": {"static": {"r²SCAN": 5.06, "r²SCAN+rVV10": 5.01, "PBEsol": 6.18, "RPBE": 5.72}, "with zero-point energies": {"r²SCAN": 5.08, "r²SCAN+rVV10": 5.02, "PBEsol": 6.2, "RPBE": 5.74}}}, "binding energy, eV": {"static": {"r²SCAN": 2.12, "r²SCAN+rVV10": 2.37, "PBEsol": 3.07, "RPBE": 2.24}, "with zero-point energies": {"r²SCAN": 2.11, "r²SCAN+rVV10": 2.36, "PBEsol": 3.06, "RPBE": 2.23}}, "agreement": "r²SCAN, r²SCAN+rVV10, PBEsol and RPBE put the static binding energy from 2.12 to 3.07 eV, a spread of 45% of r²SCAN's value.", "log₁₀ of the vacancies per host atom that would trap half of the guests": {"100 °C": {"r²SCAN": -28.4, "r²SCAN+rVV10": -31.7, "PBEsol": -41.1, "RPBE": -30.0}, "400 °C": {"r²SCAN": -15.5, "r²SCAN+rVV10": -17.3, "PBEsol": -22.6, "RPBE": -16.5}, "800 °C": {"r²SCAN": -9.5, "r²SCAN+rVV10": -10.7, "PBEsol": -14.0, "RPBE": -10.1}}, "the lone vacancy, in r²SCAN": "Its lowest form found isn't the plain one. Site with no atom of its own within 0.7 Å: Ti (3.1 Å from the emptied site). An atom of Ti (0.1 Å from the emptied site) stands on a site of Ta.", "in r²SCAN": {"form": "The guest is on a site of Ti, 0.49 Å from its centre. An atom of Ti (3.1 Å from the guest) stands on a site of Ta.", "guest's nearest atoms' distances, Å": {"N": [2.26, 2.45, 2.47, 2.48, 2.5, 2.72], "Ta": [2.52, 2.53, 2.54], "Ti": [2.53]}, "guest's Bader charge, e": -0.6, "guest's Bader volume, Å³": 13.9, "quanta of the guest's vibrations, meV": [39, 39, 49], "relaxation volume, Å³": 6.9, "strain energy of the fixed cell, eV": 0.04, "atoms around the guest (x y z from it, Å)": "N 0.01 -2.26 -0.03; N 0.03 0.56 -2.39; N -2.40 0.55 0.01; N 0.02 0.56 2.42; N 2.44 0.57 0.03; Ta -2.02 -1.50 0.00; Ta 0.02 -1.50 2.04; Ti 0.01 -1.49 -2.04; Ta 2.03 -1.51 0.00; N 0.01 2.72 0.00; Ti -2.11 0.52 -2.17; Ti 2.18 0.48 2.14; Ta 2.19 0.49 -2.14; Ti -2.17 0.49 2.18; Ti 0.02 2.58 -2.10; Ta -2.10 2.61 -0.02; Ta 2.12 2.65 -0.02; Ta 0.04 2.64 2.17; N -2.13 -1.68 -2.15; N -2.13 -1.69 2.18"}}, "at the Ti vacancy": {"lone vacancy's formation energy, eV": {"r²SCAN": 0.96, "r²SCAN+rVV10": 1.18, "PBEsol": 2.03, "RPBE": 1.03}, "solution energy, with the making of the vacancy, eV": {"from Cl₂ gas": {"static": {"r²SCAN": 5.85, "r²SCAN+rVV10": 5.8, "PBEsol": 6.85, "RPBE": 6.41}, "with zero-point energies": {"r²SCAN": 5.89, "r²SCAN+rVV10": 5.85, "PBEsol": 6.9, "RPBE": 6.46}}, "from HCl, leaving H₂": {"static": {"r²SCAN": 6.82, "r²SCAN+rVV10": 6.77, "PBEsol": 7.79, "RPBE": 7.32}, "with zero-point energies": {"r²SCAN": 6.84, "r²SCAN+rVV10": 6.79, "PBEsol": 7.8, "RPBE": 7.34}}}, "binding energy, eV": {"static": {"r²SCAN": 2.11, "r²SCAN+rVV10": 2.35, "PBEsol": 2.86, "RPBE": 2.09}, "with zero-point energies": {"r²SCAN": 2.11, "r²SCAN+rVV10": 2.34, "PBEsol": 2.85, "RPBE": 2.09}}, "agreement": "r²SCAN, r²SCAN+rVV10, PBEsol and RPBE put the static binding energy from 2.09 to 2.86 eV, a spread of 36% of r²SCAN's value.", "log₁₀ of the vacancies per host atom that would trap half of the guests": {"100 °C": {"r²SCAN": -28.6, "r²SCAN+rVV10": -31.7, "PBEsol": -38.5, "RPBE": -28.3}, "400 °C": {"r²SCAN": -15.8, "r²SCAN+rVV10": -17.5, "PBEsol": -21.3, "RPBE": -15.7}, "800 °C": {"r²SCAN": -9.8, "r²SCAN+rVV10": -10.9, "PBEsol": -13.3, "RPBE": -9.7}}, "in r²SCAN": {"form": "The guest is on a site of Ti, 0.51 Å from its centre.", "guest's nearest atoms' distances, Å": {"N": [2.26, 2.44, 2.49, 2.49, 2.49, 2.72], "Ti": [2.5], "Ta": [2.53, 2.53, 2.54]}, "guest's Bader charge, e": -0.59, "guest's Bader volume, Å³": 13.8, "quanta of the guest's vibrations, meV": [38, 39, 49], "relaxation volume, Å³": 9.2, "strain energy of the fixed cell, eV": 0.07, "atoms around the guest (x y z from it, Å)": "N 2.26 0.00 0.02; N -0.59 0.00 -2.37; N -0.57 -2.42 0.06; N -0.57 2.42 0.06; N -0.57 0.00 2.43; Ti 1.52 0.00 -1.98; Ta 1.51 2.02 0.04; Ta 1.51 -2.02 0.04; Ta 1.49 0.00 2.06; N -2.72 0.00 0.03; Ti -0.52 -2.13 2.21; Ti -0.52 2.13 2.21; Ta -0.51 2.24 -2.17; Ta -0.51 -2.24 -2.17; Ti -2.69 0.00 -2.05; Ta -2.67 -2.10 0.03; Ta -2.67 2.10 0.03; Ta -2.65 0.00 2.17; N 1.65 2.12 -2.14; N 1.65 -2.12 -2.14"}}}, "notes_on_the_results": {"doubts": ["In r²SCAN, vacancies of all its elements, in the crystal's own proportions, cost only -0.56 eV each. So the real crystal is probably full of them, and the ideal one may describe it poorly.", "The fixed cell holds 0.45 eV of strain with the lowest interstitial, and in a larger one its energy would probably be lower by half of that or more."]}, "run_times": ["a perfect crystal, relaxed in r²SCAN in VASP, 4 runs (1 to 8 atoms): 60 to 2,772 s each on 32 vCPUs (AMD EPYC, Intel Xeon).", "a perfect crystal, relaxed in PBEsol in VASP, 3 runs (1 to 8 atoms): 65 to 1,221 s each on 32 vCPUs (AMD EPYC, Intel Xeon).", "a perfect crystal, relaxed in RPBE in VASP, 3 runs (1 to 8 atoms): 53 to 1,261 s each on 32 vCPUs (AMD EPYC).", "a perfect crystal, relaxed in r²SCAN+rVV10 in VASP, 3 runs (1 to 8 atoms): 73 to 1,289 s each on 32 vCPUs (AMD EPYC).", "a reference gas, relaxed in r²SCAN in VASP, with its vibrations, 4 runs (2 atoms): 197 to 351 s each on 16 vCPUs (AMD EPYC).", "a reference gas, relaxed in PBEsol in VASP, with its vibrations, 4 runs (2 atoms): 118 to 195 s each on 16 vCPUs (AMD EPYC).", "a reference gas, relaxed in RPBE in VASP, with its vibrations, 4 runs (2 atoms): 90 to 185 s each on 16 vCPUs (AMD EPYC).", "a reference gas, relaxed in r²SCAN+rVV10 in VASP, with its vibrations, 4 runs (2 atoms): 550 to 1,448 s each on 16 vCPUs (AMD EPYC).", "single points in r²SCAN and r²SCAN+rVV10 in VASP, with Bader charges by critic2, and r²SCAN's levels on the fine mesh, 11 runs (127 to 129 atoms): 4,328 to 13,808 s each on 32 vCPUs (AMD EPYC, Intel Xeon).", "a PBEsol single point in VASP, on the coarse mesh, 11 runs (127 to 129 atoms): 917 to 1,948 s each on 16 vCPUs (AMD EPYC, Intel Xeon).", "a RPBE single point in VASP, on the coarse mesh, 11 runs (127 to 129 atoms): 801 to 1,567 s each on 16 vCPUs (AMD EPYC, Intel Xeon).", "a search for forms and paths with the learned potential PET-OMat-S 1.0, which only proposes structures (129 atoms): 1,451 s on 8 vCPUs (Intel Xeon).", "a search for forms and paths with the learned potential PET-MAD-S 1.6, which only proposes structures (129 atoms): 6,328 s on 8 vCPUs (AMD EPYC).", "the choice of the next runs, with any further paths from the learned potential PET-OMat-S 1.0, 15 runs: 5 to 39 s each on 4 vCPUs (AMD EPYC, Intel Xeon).", "a r²SCAN single point in VASP, to screen a proposed structure, 125 runs (127 to 129 atoms): 697 to 1,892 s each on 16 vCPUs (AMD EPYC, Intel Xeon).", "a r²SCAN relaxation in VASP, with the guest's force constants, 19 runs (128 to 129 atoms): 2,353 to 8,417 s each on 32 vCPUs (AMD EPYC, Intel Xeon).", "a r²SCAN search for a saddle in VASP, with the guest's force constants and a descent to its ends, 9 runs (129 atoms): 4,333 to 20,274 s each on 32 vCPUs (AMD EPYC, Intel Xeon).", "a r²SCAN search for a saddle in VASP, from an elastic band, with the guest's force constants and a descent to its ends, 3 runs (129 atoms): 7,715 to 9,901 s each on 32 vCPUs (AMD EPYC, Intel Xeon).", "the choice of the next runs, with any further paths from the learned potential PET-OMat-S 1.0, 5 runs: 4 to 260 s each on 16 vCPUs (AMD EPYC 9755, Intel Xeon 6975P-C).", "PBEsol single points in VASP, with and without spin, 5 runs (128 to 129 atoms): 2,141 to 2,846 s each on 16 vCPUs (AMD EPYC).", "a search for single sites' forms with the learned potential PET-MAD-S 1.6, which only proposes structures, 3 runs (127 atoms): 771 to 853 s each on 4 vCPUs (AMD EPYC).", "a search for single sites' forms with the learned potential PET-OMat-S 1.0, which only proposes structures, 6 runs (127 atoms): 65 to 611 s each on 4 vCPUs (AMD EPYC, Intel Xeon).", "a r²SCAN relaxation in VASP, 6 runs (127 atoms): 3,758 to 7,790 s each on 32 vCPUs (AMD EPYC, Intel Xeon).", "a search for the guest's forms at a vacancy with the learned potential PET-OMat-S 1.0, which only proposes structures, 6 runs (128 atoms): 237 to 510 s each on 8 vCPUs (AMD EPYC).", "a search for the guest's forms at a vacancy with the learned potential PET-MAD-S 1.6, which only proposes structures, 3 runs (128 atoms): 244 to 1,032 s each on 8 vCPUs (AMD EPYC)."]}